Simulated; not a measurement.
{"formula": "Cs2Gd2Bi2S", "space_group": "I4/mmm", "property": "orbital make-up of the electronic states", "method": {"name": "r²SCAN+rVV10, with Löwdin's projections of the states", "program": "our DFT code", "known_error": "In our tests on 61 crystals, our DFT code and VASP agreed within 0.05 eV on a centre and 1 point on a share nine times in ten, but another choice of orbitals often changes a share by 10 to 60% of itself, and typically moves a centre by 0.1 eV, or by 0.3 for an early metal's d and 0.7 for a metal's p."}, "notes": ["Our DFT code projects the states on free atoms' orbitals, made orthogonal by Löwdin's method, and our own script averages over energy, so counts and shares are approximate.", "A shell's centre is the mean energy of the middle 80% of its filled states, over all its element's atoms, and its marks are the means around their 10% and 90% points. Its count includes its share of the bonds, so a formally empty shell has one too.", "r²SCAN puts Gd's filled 4f states about 3 eV too high, and its empty ones too low.", "Densities of states are of both spins, and are converged to about 5%, except beside narrow peaks and in dips. Those at the Fermi level are averaged over about 0.1 eV, so beside a steep edge they take in its tail.", "The empty d shell of Cs isn't projected on, though those of Ca, Sr and Ba are. So the other atoms' figures take in part of that weight, and can read up to about a fifth higher than they would beside one of those three.", "The rest of the states lies in shells that aren't named, such as most elements' outer s, or in no orbital, as between the atoms. Most metals' empty p shells aren't projected on, so their neighbours' counts and shares take in part of that weight.", "The d shell of Gd is wide enough to take in part of the neighbours' states, so its weight in the filled states and at the Fermi level can be too high.", "These states are calculated without spin–orbit coupling, which would split Bi 6p, Cs 5p and Gd 4f."], "caution": "The crystal's structure or ground state is in some doubt; see the notes after the results.", "values": {"filled_shells": {"Cs 5p": {"electrons_per_atom": 6.0, "centre_eV": -9.74, "lower_mark_eV": -10.1, "upper_mark_eV": -9.5}, "Gd 5d": {"electrons_per_atom": 1.9, "centre_eV": null, "lower_mark_eV": null, "upper_mark_eV": -1.0}, "Gd 4f": {"electrons_per_atom": 7.1, "centre_eV": -5.77, "lower_mark_eV": -5.9, "upper_mark_eV": -5.7}, "Bi 6s": {"electrons_per_atom": 1.7, "centre_eV": -10.04, "lower_mark_eV": -10.5, "upper_mark_eV": -9.0}, "Bi 6p": {"electrons_per_atom": 4.1, "centre_eV": -1.42, "lower_mark_eV": -2.4, "upper_mark_eV": -0.4}, "S 3p": {"electrons_per_atom": 4.6, "centre_eV": -4.3, "lower_mark_eV": -5.5, "upper_mark_eV": -3.4}}, "states_at_the_fermi_level_per_eV_per_atom": 0.24, "mean_states_per_eV_per_atom_in_ranges_from_the_fermi_level": {"−1.5 to 0 eV": 0.67, "−0.3 to 0 eV": 0.34, "0 to 0.3 eV": 0.14, "0 to 1.5 eV": 1.56}, "shares_at_the_fermi_level_percent": {"Bi 6p": 71, "Gd 5d": 15, "S 3p": 3, "Bi 6s": 1, "the rest": 10}, "states_at_the_fermi_level_per_eV_per_atom_of_its_element": {"Gd 5d": 0.13, "Gd 4f": 0.004, "Bi 6s": 0.006, "Bi 6p": 0.59, "S 3p": 0.045}}, "structure": {"cell": {"a": 5.333, "c": 19.408}, "sites": [["Cs", "4e", 0, 0, 0.1834], ["Gd", "4c", 0, 0.5, 0], ["Bi", "4e", 0, 0, 0.3945], ["S", "2a", 0, 0, 0]], "relaxed_in": "r²SCAN+rVV10", "starting_structure": "a guess, made by putting other elements into another crystal's structure, and relaxing or resizing it with learned potentials"}, "ground_state": {"method": "r²SCAN+rVV10", "program": "our DFT code", "energy_above_hull_meV_per_atom": 4, "magnetic_order": "ferromagnetic", "kind_of_order_is_decided_in_this_method": false}, "notes_on_the_results": {"notes": ["Part of Gd 5d lies far down, among the s bands, which pull its lower mark down to −10.0 eV, and can pull its centre too, which comes out at −3.03 eV, so neither is given as a value.", "Energies are from the Fermi level, and states are counted down to −12 eV, or −17 for Cs 5p, Gd 5d, Bi 6s, Bi 6p and S 3p. A shell may have gaps between its marks, so its centre is a mean and needn't be a level. Weight in a distant band can pull a mark far out, and the centre too.", "Within 1.5 eV of the Fermi level the density of states, per eV and atom and averaged over about 0.1 eV, is highest (6.65) at +1.30 eV. It stays above half of that from +1.18 to +1.48 eV. Within 1.5 eV of the Fermi level it is lowest (0.12) at +0.30 eV.", "The remaining notes are on the crystal's structure and ground state.", "The magnetic order is undecided, since the lowest states are too close to rank with confidence.", "r²SCAN+rVV10 can choose the wrong magnetic order in a metal."]}, "run_times": {"this_property": ["Our DFT code, r²SCAN+rVV10 single point with density of states (7 atoms, 7×7×7 k-mesh, 13×13×13 k-mesh for the density of states, spin-polarised): 2.1 min on 16 vCPUs (Intel Xeon)."]}}